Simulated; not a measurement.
{"reaction": "Ni(dmap)2 + H → Ni(CH3N(CH3)CHCH(CH3)O)(dmap) + H2", "what": "Abstraction in the gas: H takes H from C.", "abbreviations": {"dmap": "1-dimethylamino-2-propoxide, C5H12NO"}, "about": "One reaction of two uncharged molecules in the gas. The first is a precursor for atomic layer or chemical vapour deposition, a fragment of one or the product of its earlier exchanges, and the other a co-reactant, etchant, by-product or radical that it may meet. Such reactions run where doses overlap, and are only analogues of those on a surface. The reaction was listed by rule, so the same pair may react faster in another way, and its molecules may never have been made. Each is taken as a monomer, though some, such as BH3 and many of Al's, dimerise. Formulas show which atoms are joined, and no multiple bonds.", "method": {"program": "PySCF 2.15.1, in Gaussian basis sets with density fitting. Elements beyond Kr have scalar-relativistic core potentials, and lighter ones no relativity.", "search": "The learned potential OrbMol-v2 searched each molecule's shapes, conformers and spins. It sought the path from random guesses with the bonds half made, and by drawing the free molecules together, and followed each saddle down on both sides. Isomers of one complex are taken to interconvert freely.", "structures": "The lowest few forms of each molecule and the lowest path's saddles were relaxed in ωB97X-D3(BJ), in def2-TZVP with def2-SVP on C and H. So were that path's intermediates, and the reactants' complex and the deepest one where the potential binds them by over 34 kJ/mol, in one whole spin. That functional also gave the harmonic vibrations (by finite differences), the dipoles, the Mayer bond orders and the Hirshfeld charges, whose free atoms are spherical, spin-restricted Hartree–Fock ones. A structure that is marked as repeated is ωB97X-V's instead, as are its vibrations.", "energies": "Single points on those structures in def2-TZVPD, with no counterpoise correction. ωB97M-V is the main method, and each molecule has the spin that is lowest in it. Open shells are unrestricted, and so is a singlet saddle, pair's complex or molecule with a partly filled d shell, where ωB97X-D3(BJ) finds that lower. Those states were tested for stability only in that functional, from which the others start. The d⁰ molecules of Cr, Ru and Os were tested too, unless a doubt says otherwise, but are taken as open shells only where all four functionals prefer that by 8 kJ/mol or more, since exact exchange favours it. Other singlet molecules are restricted and untested. r²SCAN has no exact exchange, and usually puts barriers too low. Spin–orbit coupling is left out, but for the levels of free O, OH and halogen atoms, which are from separate first-order PBE0 runs in our DFT code.", "thermal_terms": "Ideal gases at 1 bar, of rigid rotors with unscaled harmonic vibrations, each in one conformer. The entropy of modes under about 100 cm⁻¹ is damped by Grimme's formula. All the methods share these terms.", "rates": "Transition-state theory from the free reactants over each saddle, with Eckart's tunnelling. That is in series with their meeting, as hard spheres 5 Å across, and with the products' parting, by detailed balance with such a meeting (or for a single product, with its falling apart at kT/h). They're forward rates, in the limit of high pressure, with any complex in a steady state. An error of 10 kJ/mol changes one eightfold at 300 °C. The shared entropies' error can be tenfold too, and isn't in the spread."}, "known_errors": ["Against measurements on small molecules, ωB97M-V missed three of our five marks. Its reaction enthalpies are off by 7 kJ/mol on average (8%) in 27 cases with no transition metal, which passed, and by 20 (24%) in 14 with one, which missed. Its 16 rates of abstraction are off threefold on average, which passed. Its 12 other rates are off twentyfold, and their changes between like cases by 106%, which missed. The worst are its only two of transition metals: Ti(NMe2)4 with NH3 is ten million times too slow, for no known reason, and Fe(CO)4 with H2, which changes spin, 20,000 times too fast. Its 20 activation energies are off by 7 kJ/mol (42%), which missed. In that order CCSD(T), which lacks that Ti case, is off by 6%, 16%, elevenfold, eightfold and 21%. Four more cases have no calculated rate. Nearly all the rates are of silanes and germanes, and none is of Mo, W, Ru, Rh or Ir, nor of an exchange between centres, a silylation, an addition to an oxo or a transfer of O.", "In 47 random cases with a rate, most of them small, a separate search from other random starts gave one over ten times higher in 1 (2%), by 300,000 times, and over ten times lower in 2.", "DFT refines only the potential's lowest saddle for a stage, unless that fails. "], "molecules": {"Ni(dmap)2": {"spin": "singlet", "other_spins_over_it_kJ_mol": {"triplet": {"ωB97M-V": 12.9, "PW6B95-D3(BJ)": 12.9, "PBE0-D3(BJ)": 5.3, "r²SCAN-D4": 21.1}}, "reacting_bonds": ["C–H 1.10 Å, order 0.90"], "charges_e": ["Ni +0.17", "C -0.03"], "dipole_D": 0.41, "symmetry_number": 2}, "H": {"spin": "doublet", "dipole_D": 0.0, "symmetry_number": 1}, "Ni(CH3N(CH3)CHCH(CH3)O)(dmap)": {"repeated": "So it was repeated in ωB97X-V, which gave any structure and vibrations here. ", "spin": "doublet", "other_spins_over_it_kJ_mol": {"quartet": {"ωB97M-V": 34.9, "PW6B95-D3(BJ)": 42.8, "PBE0-D3(BJ)": 41.8, "r²SCAN-D4": 68.3}}, "charges_e": ["Ni +0.25"], "dipole_D": 1.57, "symmetry_number": 1}, "H2": {"spin": "singlet", "reacting_bonds": ["H–H 0.76 Å, order 1.00"], "dipole_D": 0.0, "symmetry_number": 2}}, "reaction_enthalpy_at_298_K_kJ_mol": {"ωB97M-V": -42.0, "PW6B95-D3(BJ)": -58.8, "PBE0-D3(BJ)": -56.6, "r²SCAN-D4": -86.7, "range": "44.7 kJ/mol, 73% of their mean size", "signs": "agree"}, "of_which_zero_point_kJ_mol": -15.6, "reaction_entropy_at_298_K_J_mol_K": 55.9, "ωB97M-V_reaction_free_energy_at_1_bar_kJ_mol": {"100 °C": -62.4, "200 °C": -67.5, "300 °C": -72.6, "400 °C": -77.6}, "paths": [{"whole_spin": "doublet", "tries": 208, "path": "The lowest found. A lower one may exist.", "stages": [{"saddle_between": "the reactants' complex and the products' complex, by descents on the potential, whose saddle is like this one", "imaginary_mode_cm-1": "1306i", "enthalpy_over_the_free_reactants_at_298_K_kJ_mol": {"ωB97M-V": 28.4, "PW6B95-D3(BJ)": 17.1, "PBE0-D3(BJ)": 13.0, "r²SCAN-D4": -6.3, "range": "34.7 kJ/mol, 214% of their mean size", "signs": "differ"}, "of_which_zero_point_kJ_mol": -6.5, "entropy_at_298_K_J_mol_K": -87.8, "parting": ["C–H 1.37 Å, order 0.45"], "forming": ["H–H 0.96 Å, order 0.52"], "charge_on_the_first_reactants_atoms_e": 0.05, "spin_on_them": 0.59, "structure_Å": "Ni 0.00 0.00 0.00; C -0.36 -0.41 -4.01; H 0.31 -0.12 -4.84; H -1.24 0.25 -4.02; H -0.70 -1.44 -4.18; C 0.35 -0.32 -2.66; H 1.25 -0.99 -2.71; O -0.50 -0.71 -1.63; C 0.83 1.10 -2.37; H -0.02 1.78 -2.50; H 1.65 1.44 -3.03; N 1.25 1.18 -0.95; C 2.59 0.61 -0.74; H 2.81 0.61 0.33; H 2.62 -0.42 -1.12; H 3.35 1.21 -1.28; C 1.21 2.56 -0.45; H 0.20 2.97 -0.58; H 1.45 2.55 0.62; H 1.93 3.19 -1.01; C -0.14 0.85 3.95; H -0.80 1.70 3.72; H 0.84 1.26 4.23; H -0.55 0.30 4.81; C 0.02 -0.05 2.73; H 0.68 -0.90 3.01; O 0.55 0.66 1.64; C -1.32 -0.60 2.27; H -2.11 0.17 2.25; H -1.78 -1.53 3.16; N -1.21 -1.23 0.96; C -0.50 -2.52 1.00; H 0.49 -2.39 1.47; H -1.08 -3.27 1.57; H -0.36 -2.86 -0.04; C -2.52 -1.39 0.31; H -3.14 -2.11 0.88; H -3.03 -0.42 0.26; H -2.35 -1.75 -0.71; H -2.08 -2.22 3.74"}], "lowest_complexes_found": [{"what": "the reactants' complex", "enthalpy_over_the_free_reactants_at_298_K_kJ_mol": {"ωB97M-V": -80.7, "PW6B95-D3(BJ)": -79.6, "PBE0-D3(BJ)": -82.4, "r²SCAN-D4": -114.8, "range": "35.2 kJ/mol, 39% of their mean size", "signs": "agree"}, "entropy_at_298_K_J_mol_K": -88.0, "parting": ["C–H 1.10 Å, order 0.90"], "forming": ["H–H 2.63 Å, order 0.00"], "other_bonds_between_the_two": ["Ni–H 1.44 Å, order 0.92"], "charge_on_the_first_reactants_atoms_e": 0.03, "spin_on_them": 0.98}]}], "rates": {"°C": [100, 200, 300, 400], "log10_rate_constant_cm3_per_molecule_and_s": {"ωB97M-V": [-14.5, -13.6, -13.1, -12.6], "PW6B95-D3(BJ)": [-12.9, -12.4, -12.0, -11.7], "PBE0-D3(BJ)": [-12.4, -12.0, -11.7, -11.4], "r²SCAN-D4": [-10.1, -10.1, -10.1, -10.1], "range": [4.4, 3.5, 3.0, 2.5]}, "ωB97M-V_log10_chance_per_collision": [-5.8, -5.0, -4.5, -4.1], "ωB97M-V_limited_at_300_°C_by": "a saddle", "ωB97M-V_tunnelling_factor_at_the_highest_saddle": [3.2, 2.0, 1.6, 1.4]}, "doubts": ["Some of these results are doubtful; see the notes after them."], "notes_on_the_results": {"doubts": ["Ni(CH3N(CH3)CHCH(CH3)O)(dmap) mixes spins (⟨S²⟩ is 1.15 in ωB97M-V, for 0.75), so one determinant describes it poorly, and nothing was projected out.", "The doublet saddle mixes spins (⟨S²⟩ is 0.88 in ωB97M-V, for 0.75), so one determinant describes it poorly, and nothing was projected out."]}, "run_times": ["search over shapes, conformers and spins, with the learned potential OrbMol-v2, 2 runs (38 to 39 atoms): 266 to 342 s each on 16 vCPUs (AMD EPYC).", "ωB97X-D3(BJ) relaxations and vibrations, and single points in four functionals, in PySCF (39 atoms): 8,293 s on 32 vCPUs (AMD EPYC).", "ωB97X-D3(BJ) relaxations and vibrations, and single points in four functionals, in PySCF, 2 runs (1 to 2 atoms): 3 to 8 s each on 4 vCPUs (AMD EPYC).", "ωB97X-D3(BJ) relaxations and vibrations, and single points in four functionals, in PySCF (38 atoms): 24,563 s on 16 vCPUs (AMD EPYC).", "search over shapes, conformers and spins, with the learned potential OrbMol-v2 (2 atoms): 12 s on 4 vCPUs (Intel Xeon).", "search for a reaction's path, with the learned potential OrbMol-v2, 2 runs (40 atoms): 3,361 to 4,448 s each on 16 vCPUs (AMD EPYC).", "ωB97X-D3(BJ) saddle search and vibrations, and single points in four functionals, in PySCF (40 atoms): 13,922 s on 32 vCPUs (AMD EPYC).", "ωB97X-D3(BJ) relaxation of a complex, its vibrations, and single points in four functionals, in PySCF (40 atoms): 10,019 s on 32 vCPUs (AMD EPYC).", "ωB97X-V relaxations and vibrations, and single points in four functionals, in PySCF (38 atoms): 20,431 s on 32 vCPUs (AMD EPYC)."]}